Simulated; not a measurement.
{"formula": "Ti13Ge3", "space_group": "Pmm2", "property": "plasma frequency and Fermi velocity", "method": {"name": "r²SCAN", "program": "The DFT code and BoltzTraP2 26.3.1", "known_error": "In our tests on 28 metals, its plasma frequencies missed the measured ones by 13% in the median and were mostly too high, most of all in the magnets Fe and FeSn, at 1.7 and 2.6 times the measured."}, "notes": ["BoltzTraP2 interpolated the bands from 360 irreducible k-points. The sums over the Fermi surface are at 300 K, without spin–orbit coupling. The plasma frequency is Drude's, unscreened. All electrons are taken to have one mean free path λ, which isn't calculated. Correlations that make electrons heavier are left out.", "These are the figures of the magnetic order that is given, and can change much with that order."], "caution": "The crystal's structure or ground state is in some doubt; see the notes after the results.", "values": {"plasma_frequency_eV": 1.37, "rms_fermi_velocity_1e5_m_per_s": 1.21, "resistivity_times_mean_free_path_1e-16_ohm_m2": 34.4, "lowest_plasma_frequency_eV": 1.22, "highest_plasma_frequency_eV": 1.56, "resistivity_times_mean_free_path_along_best_axis_1e-16_ohm_m2": 26.9, "resistivity_times_mean_free_path_along_worst_axis_1e-16_ohm_m2": 45.5, "spin_polarisation_of_current_percent": 5}, "structure": {"cell": {"a": 4.58, "b": 6.081, "c": 9.422}, "sites": [["Ti", "1a", 0, 0, 0], ["Ti", "1a", 0, 0, 0.4653], ["Ti", "1b", 0, 0.5, 0.4956], ["Ti", "1c", 0.5, 0, 0.2672], ["Ti", "1d", 0.5, 0.5, 0.7778], ["Ti", "2g", 0, 0.2281, 0.7361], ["Ti", "2g", 0, 0.2749, 0.2307], ["Ti", "2h", 0.5, 0.2303, 0.5408], ["Ti", "2h", 0.5, 0.2733, 0.0383], ["Ge", "1b", 0, 0.5, 0.9666], ["Ge", "1c", 0.5, 0, 0.8072], ["Ge", "1d", 0.5, 0.5, 0.3036]], "relaxed_in": "r²SCAN", "starting_structure": "a guess, made by putting other elements into another crystal's structure, and relaxing or resizing it with learned potentials"}, "ground_state": {"method": "r²SCAN", "program": "dft", "energy_above_hull_meV_per_atom": 74, "magnetic_order": "ferrimagnetic"}, "notes_on_the_results": {"notes": ["The plasma frequency is 1.56 eV along a, 1.31 along b and 1.22 along c, with a root mean square of 1.37.", "The resistivity times λ is 26.9 × 10⁻¹⁶ Ω m² along a, 35.5 along b and 45.5 along c, with a harmonic mean of 34.4.", "The mean plasma frequency is 0.99 eV for the majority spin and 0.95 eV for the minority spin, which add in squares. In these sums the two spins have 0.41 and 0.40 states per eV and atom, with root-mean-square velocities of 1.22 and 1.19 × 10⁵ m/s. With one relaxation time, the current's spin polarisation is 5%, in favour of the majority spin.", "The remaining notes are on the crystal's structure and ground state.", "The crystal's relaxation moved far from the starting structure.", "DFT often gives a metal weak moments that the real one lacks, so this one's may not be real."]}, "run_times": {"this_property": ["r²SCAN single point with band energies, 5 runs (16 atoms, 336 k-points, spin-polarised): from 1.9 min (bands at 64 k-points) to 3.3 min (bands at 320 k-points) on 16 vCPUs (AMD EPYC), summing to 12 min.", "BoltzTraP2, band interpolation and Boltzmann transport, 3 runs (16 atoms): from 5 s (25 bands, 64 irreducible k-points) to 6 s (26 bands, 360 irreducible k-points) on 4 vCPUs, summing to 16 s.", "Together these used 3.3 vCPU-hours."]}}